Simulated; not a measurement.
{"property": "nucleation of a metal on a surface: a small cluster, flat against heaped", "metal": "W", "atoms": 2, "substrate": "α-cristobalite SiO₂(101) with 4.9 Si–H per nm²", "series": ["W clusters on α-cristobalite SiO₂(101) with 4.9 Si–H per nm², by the number of atoms", "Clusters of 2 atoms on α-cristobalite SiO₂(101) with 4.9 Si–H per nm², by the metal", "Clusters of 2 W atoms, by the substrate"], "slab": "The slab was cut from the bulk crystal, with two sheets of tetrahedra. Its lowest layers are held at the bulk's places, and their cut bonds are capped with H. Its top was annealed with the learned potential PET-MAD-S 1.6, and r²SCAN+rVV10 then chose among several forms. Its cell has 104 atoms.", "method": "Plane-wave PAW DFT, with a dipole correction, a 2×2 k-mesh and 0.03 eV of Gaussian smearing, from which the energies are extrapolated to none. r²SCAN+rVV10 (cutoff 570 eV) chose the structures. PBEsol (510 eV) and rev-vdW-DF2 (510 eV) relaxed those again wherever they give a value, with no wider search. All are on r²SCAN+rVV10's lattice. HSE06+D3(BJ) (510 eV) gives single points on r²SCAN+rVV10's structures. In the DFT code each final energy had a search for lower electronic states with collinear spins, which doesn't try every magnetic order. There is no spin–orbit, zero-point or thermal term, and no vibrations were calculated. The free atom is in each method's lowest state, which needn't be the real atom's.", "search": "The learned potentials PET-MAD-S v1.6.0 and PET-OMat-S v1.0.0 (with D3) and a third one relaxed 350 random, grown and altered starts, and any that split or came within 4.3 Å of its periodic image was dropped. r²SCAN+rVV10 at 450 eV on a 1×1 k-mesh shifted off Γ began to relax 19 of their low structures, and went on with 9, of which 5 had the full settings. A potential also chose some of the relaxations' steps, but every structure here ends on DFT's own forces (at most 0.06 eV/Å, or 0.08 in the other relaxed methods).", "definitions": "A cluster is heaped if an atom sits on top of others, or stands over 1.2 Å above one and clearly further from the slab, so an upright one counts. Any other is called flat, and can be tilted, puckered or even three-dimensional. Either may be a saddle. One under which a bond of the slab has parted counts apart, as reacted. Reactions, alloying and defects weren't searched for. But for their difference, the energies are of the lower of flat and heaped, and a positive binding is a gain.", "known_errors": "This method missed our own marks against measurements. In r²SCAN+rVV10, dimers' binding on metals had a median error of 47% (0.09 eV; always guessing the measured median gives 34%), too strong in 6 of 14, with the right sign in 10 of 11 changes over 0.1 eV. Lone atoms' binding, nearly all on metals, had a median error of 26% (0.53 eV; always guessing the measured median gives 15%), too strong in 21 of 26, with the right sign in 48 of 62 changes over 0.1 eV. Whether the flat cluster of six is the lower gave the observed wetting in 50 of 59 pairs, and wrongly said 'wets' in 9 and 'does not wet' in 0, while guessing that metals alone are wetted gets 50. No nitride, silica or passivated face was among these. A search of twice the effort from another seed, on 25 random pairs of this sort, ended over 0.1 eV lower for 8 of 129 structures and as much higher for 1 (by at most 1.2 eV, or 11% of that one's binding against free atoms). It found 6 forms that the first hadn't, and missed 3. With a denser mesh (and a metal one layer thicker) or a wider sheet, the binding per atom of 12 clusters of four against free atoms moved by at most 0.09 eV (2%). Heaped less flat moved by at most 0.11 eV (10% of its mean size), but for one case whose new search missed the lowest heap, by 2.0 eV.", "doubts": ["Some of these results are doubtful; see the notes after them."], "energies_eV": {"heaped less flat, for the whole cluster (positive if flat is lower)": {"r²SCAN+rVV10": 0.05, "HSE06+D3(BJ)": 0.02}, "binding per atom, against lone adatoms": {"r²SCAN+rVV10": 1.9, "HSE06+D3(BJ)": 1.7}, "binding of the last atom, against a lone adatom": {"r²SCAN+rVV10": 3.79, "HSE06+D3(BJ)": 3.39}, "energy per atom over the bulk metal": {"r²SCAN+rVV10": 6.04}, "binding per atom, against free atoms": {"r²SCAN+rVV10": 2.32, "HSE06+D3(BJ)": 2.22}}, "agreement_on_the_sign": {"heaped less flat, for the whole cluster (positive if flat is lower)": "too close to tell, as a value is within 0.05 eV of zero", "binding per atom, against lone adatoms": "all 2 methods agree"}, "changes_of_form": ["In PBEsol the flat cluster reacted with the surface.", "In rev-vdW-DF2 the flat cluster reacted with the surface.", "In PBEsol the heaped cluster reacted with the surface.", "In rev-vdW-DF2 the heaped cluster reacted with the surface."], "reacted_over_the_lowest_intact_in_r²SCAN+rVV10_eV": -2.69, "structures_in_r²SCAN+rVV10": {"surface_cell_ang": [[12.86, 0.0], [-2.05, 12.69]], "flat": {"shape": "a line", "raised_atoms": 0, "distances_between_neighbours_ang": [2.12], "each_atom's_nearest_in_the_slab_ang": ["H 2.18", "H 1.92, H 2.09"], "heights_over_the_clean_slab's_highest_atom_but_H_ang": [2.44, 1.83], "largest_move_of_a_slab_atom_but_H_ang": 0.26, "bader_charge_e": 0.22, "atoms'_Hirshfeld_moments_muB": [2.2, -1.9], "moment_of_the_cell_muB": 0.0, "highest_filled_and_lowest_empty_level_on_the_mesh_from_the_vacuum_eV": [-4.28, -2.68], "binding_within_the_cluster_lifted_off_and_frozen_eV": 3.79, "binding_of_that_frozen_cluster_to_the_slab_eV": 0.85, "distance_to_its_periodic_image_ang": 10.9, "atoms_from_its_middle_ang": ["W 0.34 -0.96 0.31", "W -0.34 0.96 -0.31"], "nearest_slab_atoms_ang": ["H 1.27 1.96 -0.66", "H -2.24 0.97 -1.17", "H 1.37 -2.15 -1.19", "Si 1.31 2.37 -2.16", "Si -2.43 0.61 -2.63", "O 0.05 3.30 -2.60", "O -1.60 -0.72 -2.98"]}, "heaped": {"shape": "a line", "raised_atoms": 1, "distances_between_neighbours_ang": [2.11], "each_atom's_nearest_in_the_slab_ang": ["H 3.27", "H 2.01, H 2.22, O 2.60"], "heights_over_the_clean_slab's_highest_atom_but_H_ang": [3.34, 1.33], "largest_move_of_a_slab_atom_but_H_ang": 0.1, "bader_charge_e": 0.16, "atoms'_Hirshfeld_moments_muB": [2.4, -1.9], "moment_of_the_cell_muB": 0.0, "highest_filled_and_lowest_empty_level_on_the_mesh_from_the_vacuum_eV": [-4.06, -2.22], "binding_within_the_cluster_lifted_off_and_frozen_eV": 3.79, "binding_of_that_frozen_cluster_to_the_slab_eV": 0.79, "distance_to_its_periodic_image_ang": 12.5, "atoms_from_its_middle_ang": ["W -0.28 -0.16 1.01", "W 0.28 0.16 -1.01"], "nearest_slab_atoms_ang": ["H 1.48 -1.39 -1.46", "H 1.23 2.16 -1.06", "O -1.52 -0.14 -2.86", "Si 1.31 -1.96 -2.87", "Si 1.43 2.83 -2.39", "O 1.60 1.68 -3.53", "H -2.51 1.75 -1.46"]}, "reacted": {"shape": "a line", "distances_between_neighbours_ang": [2.19], "each_atom's_nearest_in_the_slab_ang": ["H 1.72, O 2.43, Si 2.45", "H 1.71, Si 2.48, O 2.49"], "heights_over_the_clean_slab's_highest_atom_but_H_ang": [1.38, 1.3], "slab_bonds_parted": {"H–Si": 2}, "largest_move_of_a_slab_atom_but_H_ang": 0.37, "bader_charge_e": 1.26, "atoms'_Hirshfeld_moments_muB": [0.8, -0.8], "moment_of_the_cell_muB": 0.0, "highest_filled_and_lowest_empty_level_on_the_mesh_from_the_vacuum_eV": [-5.24, -3.16], "distance_to_its_periodic_image_ang": 11.0, "atoms_from_its_middle_ang": ["W -0.65 0.88 0.04", "W 0.65 -0.88 -0.04"], "nearest_slab_atoms_ang": ["H 1.63 -0.45 1.30", "H -1.79 0.34 1.22", "O 0.59 1.88 -1.79", "Si -1.65 -0.44 -1.76", "Si 1.86 0.78 -1.43", "O -0.80 -1.93 -1.77", "H 2.03 -3.26 -0.46", "H -1.76 3.44 -0.15", "Si -0.51 1.83 -3.00", "O -1.21 0.38 -3.15", "O 2.27 -0.07 -2.79"]}}, "states_in_HSE06+D3(BJ)": {"flat": {"moment_of_the_cell_muB": 0.0, "highest_filled_and_lowest_empty_level_on_the_mesh_from_the_vacuum_eV": [-4.5, -2.39]}, "heaped": {"moment_of_the_cell_muB": 0.0, "highest_filled_and_lowest_empty_level_on_the_mesh_from_the_vacuum_eV": [-4.48, -2.08]}, "clean slab": {"band_edges_from_the_vacuum_on_a_2x2_mesh_through_Gamma_eV": [-8.93, -0.38]}, "D3's_part_of_heaped_less_flat_which_can_jump_with_coordination_eV": 0.03}, "lone_adatom": {"binding_against_the_free_atom_eV": {"r²SCAN+rVV10": 0.42, "PBEsol": 0.5, "rev-vdW-DF2": 0.4, "HSE06+D3(BJ)": 0.52}, "in_r²SCAN+rVV10": {"each_atom's_nearest_in_the_slab_ang": ["H 2.26, H 2.35"], "heights_over_the_clean_slab's_highest_atom_but_H_ang": [1.9], "largest_move_of_a_slab_atom_but_H_ang": 0.04, "bader_charge_e": 0.12, "atoms'_Hirshfeld_moments_muB": [5.4], "moment_of_the_cell_muB": 6.0, "highest_filled_and_lowest_empty_level_on_the_mesh_from_the_vacuum_eV": [-4.29, -1.74]}}, "free_atom's_unpaired_electrons": {"r²SCAN+rVV10": 6.0, "PBEsol": 6.0, "rev-vdW-DF2": 6.0, "HSE06+D3(BJ)": 6.0}, "bulk_metal_cohesive_energy_eV": {"r²SCAN+rVV10": 8.35, "PBEsol": 9.14, "rev-vdW-DF2": 8.73}, "clean_slab_in_r²SCAN+rVV10": {"band_edges_from_the_vacuum_on_a_2x2_mesh_through_Gamma_eV": [-8.14, -0.75]}, "notes_on_the_results": {"doubts": ["With 1 and 2 W a reacted structure lies lower in r²SCAN+rVV10, so the intact ones that the energies use are only metastable."]}, "run_times": ["relaxations with a learned potential, and not DFT, 6 runs (105 to 106 atoms): 1 to 14 s each on one shared H100.", "search for a cluster's structures on the learned potential PET-MAD-S v1.6.0, 2 runs (105 to 106 atoms): 460 to 901 s each on 8 vCPUs (AMD EPYC, Intel Xeon).", "search for a cluster's structures on the learned potential PET-OMat-S v1.0.0, 2 runs (105 to 106 atoms): 282 to 464 s each on 8 vCPUs (AMD EPYC, Intel Xeon).", "r²SCAN+rVV10 points of a first look at a cluster, in the DFT code, 17 runs (105 to 106 atoms): 142 to 961 s each on 8 vCPUs (AMD EPYC, Intel Xeon).", "r²SCAN+rVV10 points of a first look at a cluster (first steps chosen on PET-MAD-S v1.6.0, corrected to them), in the DFT code, 5 runs (105 to 106 atoms): 150 to 400 s each on 8 vCPUs (AMD EPYC, AMD EPYC 9755).", "r²SCAN+rVV10 points of a first look at a cluster (first steps chosen on PET-OMat-S v1.0.0, corrected to them), in the DFT code, 6 runs (105 to 106 atoms): 184 to 703 s each on 8 vCPUs (AMD EPYC, Intel Xeon).", "r²SCAN+rVV10 points that relax a cluster, in the DFT code, 11 runs (105 to 106 atoms): 150 to 1,005 s each on 8 vCPUs (AMD EPYC, Intel Xeon).", "r²SCAN+rVV10 points that relax a cluster (first steps chosen on PET-MAD-S v1.6.0, corrected to them), in the DFT code, 3 runs (105 to 106 atoms): 229 to 625 s each on 8 vCPUs (AMD EPYC, Intel Xeon).", "r²SCAN+rVV10 points that relax a cluster, with the search for lower states, in the DFT code, 5 runs (105 to 106 atoms): 275 to 1,050 s each on 16 vCPUs (AMD EPYC, Intel Xeon).", "r²SCAN+rVV10 points that relax a cluster, with the search for lower states (first steps chosen on PET-MAD-S v1.6.0, corrected to them), in the DFT code, 3 runs (105 to 106 atoms): 431 to 861 s each on 16 vCPUs (AMD EPYC, Intel Xeon).", "PBEsol points that relax a cluster, with the search for lower states, in the DFT code, 5 runs (105 to 106 atoms): 126 to 884 s each on 16 vCPUs (AMD EPYC, Intel Xeon).", "rev-vdW-DF2 points that relax a cluster, with the search for lower states, in the DFT code, 5 runs (105 to 106 atoms): 215 to 1,359 s each on 16 vCPUs (AMD EPYC).", "HSE06+D3(BJ) single point of a cluster on its slab, with the search for lower states, in the DFT code, 3 runs (105 to 106 atoms): 44 to 46 s each on one H100.", "r²SCAN+rVV10 single points of a cluster lifted off its slab, with the search for lower states, in the DFT code, 2 runs (2 atoms): 134 to 339 s each on 8 vCPUs (AMD EPYC, Intel Xeon).", "r²SCAN+rVV10 relaxation of a clean slab (104 atoms): 216 s on 16 vCPUs (Intel Xeon).", "test of whether clusters break a slab's bonds, on the learned potential PET-MAD-S v1.6.0 (108 atoms): 181 s on 4 vCPUs (Intel Xeon).", "test of whether clusters break a slab's bonds, on the learned potential PET-OMat-S v1.0.0 (108 atoms): 126 s on 4 vCPUs (Intel Xeon).", "drawing of a cluster's random starts, 14 runs (105 to 110 atoms): 2 to 4 s each on 4 vCPUs (AMD EPYC, Intel Xeon).", "PBEsol relaxation of a clean slab, 2 runs (104 atoms): 31 to 261 s each on 16 vCPUs (AMD EPYC, AMD EPYC 9755).", "rev-vdW-DF2 relaxation of a clean slab, 2 runs (104 atoms): 123 to 143 s each on 16 vCPUs (AMD EPYC, AMD EPYC 9755).", "r²SCAN+rVV10 single point of a clean slab, with the search for lower states, in the DFT code (104 atoms): 122 s on 16 vCPUs (AMD EPYC).", "r²SCAN+rVV10 states of a free atom in the DFT code (1 atoms): 43 s on 8 vCPUs (AMD EPYC).", "r²SCAN+rVV10 relaxation of a bulk metal in the DFT code (1 atoms): 11 s on 8 vCPUs (AMD EPYC).", "r²SCAN+rVV10 single point of a clean slab, for its band edges, in the DFT code (104 atoms): 17 s on 32 vCPUs (Intel Xeon).", "PBEsol single point of a clean slab, with the search for lower states, in the DFT code (104 atoms): 140 s on 16 vCPUs (AMD EPYC 9755).", "PBEsol states of a free atom in the DFT code (1 atoms): 14 s on 8 vCPUs (AMD EPYC).", "PBEsol relaxation of a bulk metal in the DFT code (1 atoms): 8 s on 8 vCPUs (AMD EPYC).", "rev-vdW-DF2 single point of a clean slab, with the search for lower states, in the DFT code (104 atoms): 222 s on 16 vCPUs (Intel Xeon).", "rev-vdW-DF2 states of a free atom in the DFT code (1 atoms): 27 s on 8 vCPUs (AMD EPYC).", "rev-vdW-DF2 relaxation of a bulk metal in the DFT code (1 atoms): 9 s on 8 vCPUs (AMD EPYC).", "HSE06+D3(BJ) single point of a clean slab, with the search for lower states, in the DFT code (104 atoms): 1,295 s on 32 vCPUs (AMD EPYC 9755).", "HSE06+D3(BJ) states of a free atom in the DFT code (1 atoms): 36 s on 8 vCPUs (AMD EPYC).", "HSE06+D3(BJ) single point of a clean slab, for its band edges, in the DFT code (104 atoms): 117 s on 32 vCPUs (AMD EPYC 9755)."]}